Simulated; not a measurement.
{"title": "Diffusion of W through MoP, as an interstitial", "series": ["Guests in MoP, between the sites", "W in conducting borides, oxides and phosphides, between the sites"], "method": "Plane-wave PAW DFT in our DFT code, in a neutral periodic cell of the ideal crystal, of fixed size, at 0 K, with no zero-point energy or spin–orbit coupling. The learned potential PET-OMat-S 1.0 proposed starting structures, and gives none of the values. r²SCAN relaxed them with quicker settings: a 2×2×2 k-mesh, a smearing of 0.2 eV, coarser grids, larger cores for a host's late metals, and plane waves that fade out around 390 eV. r²SCAN's energies are single points at those structures, on a 5×5×5 mesh (interpolated from a coarser one) with that cutoff at 450 eV and a search for lower electronic and magnetic states, and are extrapolated from a smearing of 0.1 eV to none. PBEsol, RPBE and optB86b-vdW gave single points on the coarse mesh, with spin only where r²SCAN has moments and with those structures stretched to each one's own lattice, and take r²SCAN's correction for the mesh. HSE06 did likewise at r²SCAN's lattice, for r²SCAN's lowest form and highest saddle alone, though a hybrid on so coarse a mesh is unreliable in a conductor.", "search": "The potential found 20 forms and tried 89 paths between them. r²SCAN then made 39 relaxations, screened the saddles that could matter by single points, and made 22 climbing-image elastic bands, from bent starts. No saddle's vibrations were calculated. The search lets the guest push out a host atom that stays near, but adds no other defect to the ideal crystal. This is diffusion through the perfect lattice, while in a real film grain boundaries are often much faster.", "definitions": "The migration barrier is the highest saddle of the lowest path found on which the guest can travel without end, over the defect's lowest form. The highest saddle over the guest's own element is the solution energy plus the barrier. The guest comes from body-centred cubic W. A relaxation volume is by how much the defect would swell the crystal at a fixed shape (which the bulk modulus also assumes), and directions are on the conventional cell's three axes.", "known_errors": "Interstitials' barriers in compounds haven't been checked against measurements. In tests, a final mesh 1.6 times as dense moved 9 barriers by 0.01 eV on average (0.4% of their size, and 0.03 eV at most), and 21 vacancies' formation energies by 0.03 eV on average (1.4% of their size, and 0.13 eV at most). Cells of twice the size moved 14 barriers by 0.09 eV on average (3.0% of their size, and 0.39 eV at most), and 12 vacancies' formation energies by 0.07 eV on average (2.3% of their size, and 0.29 eV at most). VASP in our DFT code's place moved 7 barriers by 0.01 eV on average (0.3% of their size, and 0.02 eV at most), and 4 vacancies' formation energies by 0.01 eV on average (0.3% of their size, and 0.02 eV at most). The search can miss a lower path or form. Of 53 routes that a test searched again, twice as hard and with other potentials, 4 ended with a saddle or a resting form over 0.1 eV lower, and 2 with one that much higher, by up to 23% of the barrier. ", "doubts": ["Some of these results are doubtful; see the notes after them."], "host": {"name": "MoP", "structure": "WC type", "space_group": "P-6m2 (187)", "r²SCAN lattice constants, Å": [3.236, 3.236, 3.181], "r²SCAN bulk modulus, GPa": 233, "supercell": "128 sites, at least 12.73 Å from their images", "formation energy, eV per atom": {"r²SCAN": -0.71, "PBEsol": -0.76, "RPBE": -0.63, "optB86b-vdW": -0.69}, "r²SCAN mean Bader charges, e": {"Mo": 0.81, "P": -0.81}, "r²SCAN chemical potentials, in eV from the pure elements'": {"Mo-rich": {"Mo": 0.0, "P": -1.41}, "P-rich": {"Mo": -1.41, "P": 0.0}}}, "values": {"migration barrier, eV": {"r²SCAN": 0.6, "PBEsol": 0.49, "RPBE": 0.62, "optB86b-vdW": 0.63, "HSE06": 0.72}, "solution energy, eV": {"r²SCAN": 8.09, "PBEsol": 8.13, "RPBE": 7.66, "optB86b-vdW": 7.9}, "highest saddle over the guest's own element, eV": {"r²SCAN": 8.69, "PBEsol": 8.62, "RPBE": 8.28, "optB86b-vdW": 8.53}, "directions": "That barrier is for travel within the (0 0 1) plane or any equivalent.", "migration barrier in all three dimensions (an upper bound), eV": {"r²SCAN": 0.77, "PBEsol": 0.77, "RPBE": 0.72, "optB86b-vdW": 0.71}, "with the guest never resting on a host atom's site": {"lowest such form over the lowest of all, eV": {"r²SCAN": 0.18, "PBEsol": 0.04, "RPBE": 0.25, "optB86b-vdW": 0.22}, "migration barrier from that form, eV": {"r²SCAN": 0.42, "PBEsol": 0.45, "RPBE": 0.37, "optB86b-vdW": 0.41}}, "agreement": "r²SCAN, PBEsol, RPBE and optB86b-vdW put the migration barrier from 0.49 to 0.63 eV, a spread of 23% of r²SCAN's value."}, "rates": {"about": "Each is log₁₀ of a rate in s⁻¹, as ν exp(−E/kT) with that functional's energy. ν is 1.9 THz, the frequency in a sine-shaped well of the limiting hop's r²SCAN height, length and mass. That leaves out the entropy and the number of equivalent hops, which can add two or more decades, and an error of 0.1 eV is 0.75 decades at 400 °C.", "one interstitial's passages over the highest saddle": {"100 °C": {"r²SCAN": 4.2, "PBEsol": 5.6, "RPBE": 3.9, "optB86b-vdW": 3.7}, "400 °C": {"r²SCAN": 7.8, "PBEsol": 8.6, "RPBE": 7.6, "optB86b-vdW": 7.5}, "800 °C": {"r²SCAN": 9.5, "PBEsol": 10.0, "RPBE": 9.3, "optB86b-vdW": 9.3}}}, "the lowest form, in r²SCAN": {"form": "The guest is on a site of Mo, 0.15 Å from its centre. Empty or shared site: P (2.6 Å from the guest). An atom of P (2.4 Å from the guest) lies off the sites, 2.14 Å from an atom of Mo. An atom of Mo (2.9 Å from the guest) lies off the sites, 2.14 Å from an atom of P.", "guest's nearest atoms' distances, Å": {"P": [2.42, 2.42, 2.45, 2.45, 2.51, 2.53], "Mo": [2.87, 3.11]}, "guest's Bader charge, e": 0.92, "guest's Bader volume, Å³": 14.0, "guest's moment, μB": 0.0, "relaxation volume, Å³": 25.5, "atoms around the guest (x y z from it, Å)": "P -0.11 1.81 1.60; P 1.52 -1.03 1.57; P -2.06 -0.85 -1.01; P -0.08 1.87 -1.59; P 1.66 -0.96 -1.62; P -1.75 -1.02 1.52; Mo -0.54 -1.72 -2.24; Mo 1.52 2.71 0.00; Mo -0.11 -0.10 3.15; Mo 3.16 -0.07 -0.01; Mo -1.74 2.72 0.00; Mo 1.49 -2.89 -0.06; Mo 0.15 0.22 -3.35"}, "the highest saddle, in r²SCAN": {"on a hop in which": "the guest moves 1.79 Å", "guest's nearest atoms' distances, Å": {"P": [2.26, 2.57, 2.86], "Mo": [2.38, 2.58, 2.62, 2.66]}, "guest's Bader charge, e": 0.53, "guest's Bader volume, Å³": 14.9, "guest's moment, μB": 0.0, "relaxation volume, Å³": 21.1, "atoms around the guest (x y z from it, Å)": "P -1.86 -1.19 0.46; Mo 1.76 0.86 -1.36; P -0.27 -0.27 -2.54; Mo -2.20 0.74 -1.12; Mo 1.36 0.67 2.14; Mo -0.32 -2.40 -1.11; P 1.31 2.49 0.50; Mo -2.01 0.66 2.06; P 2.93 -0.31 0.50; Mo -0.32 -2.21 2.05; P -1.96 2.53 0.51; P 1.32 -3.13 0.50"}, "path": {"about": "Energies here are r²SCAN's with the quicker settings, over form A, which is the lowest with the final ones. These hops can be repeated without end, and each round advances the guest by 2.8 Å along [2 1 0] on average.", "forms": {"A": {"energy, eV": 0.0, "form": "The guest is on a site of Mo, 0.15 Å from its centre. Empty or shared site: P (2.6 Å from the guest). An atom of P (2.4 Å from the guest) lies off the sites, 2.14 Å from an atom of Mo. An atom of Mo (2.9 Å from the guest) lies off the sites, 2.14 Å from an atom of P."}, "B": {"energy, eV": 0.15, "form": "The guest lies off the sites, 1.05 Å from the nearest. Empty or shared site: P (1.1 Å from the guest). An atom of P (2.3 Å from the guest) lies off the sites, 2.25 Å from an atom of P."}, "C": {"energy, eV": 0.25, "form": "The guest lies off the sites, 1.52 Å from the nearest. Empty or shared site: P (1.5 Å from the guest). An atom of P lies off the sites, 2.16 Å from the guest."}}, "hops": [{"from": "B", "to": "C", "in which": "an atom of P moves 0.91 Å", "top, eV": 0.34}, {"from": "C", "to": "C", "in which": "the guest moves 0.47 Å, an atom of P moves 0.43 Å, an atom of P moves 0.43 Å, an atom of Mo moves 0.38 Å and an atom of Mo moves 0.38 Å", "top, eV": 0.38}, {"from": "C", "to": "C", "in which": "an atom of P moves 1.12 Å", "top, eV": 0.33}, {"from": "C", "to": "B", "in which": "an atom of P moves 0.91 Å", "top, eV": 0.34}, {"from": "B", "to": "B", "in which": "the guest moves 1.79 Å", "top, eV": 0.57}]}, "notes_on_the_results": {"doubts": ["The search stopped with hops still untried that might give a lower path."]}, "run_times": ["r²SCAN relaxation of the perfect supercell, in our DFT code (128 atoms): 72 s on 16 vCPUs (AMD EPYC).", "r²SCAN single points at the full cutoff, on the fine mesh with a search for lower electronic states, and on the coarse mesh, in our DFT code (128 atoms): 1,116 s on 16 vCPUs (Intel Xeon).", "single points in PBEsol, RPBE, optB86b-vdW, in our DFT code, 2 runs (128 to 129 atoms): 131 to 2,406 s each on 8 vCPUs (AMD EPYC, AMD EPYC 9755).", "relaxations of a reference crystal or molecule in each functional, in our DFT code, 8 runs (1 to 8 atoms): 5 to 62 s each on 8 vCPUs (AMD EPYC).", "a search for forms and paths with the learned potential PET-OMat-S 1.0, which only proposes structures, 2 runs (129 atoms): 663 to 2,056 s each on 8 vCPUs (AMD EPYC, Intel Xeon).", "a stretch of the search for the lowest path, which is many r²SCAN relaxations and elastic bands, in our DFT code, 11 runs (129 atoms): 639 to 6,240 s each on 16 vCPUs (AMD EPYC, AMD EPYC 9755, Intel Xeon).", "r²SCAN single points at the full cutoff, on the fine mesh with a search for lower electronic states, and on the coarse mesh, in our DFT code, 8 runs (129 atoms): 597 to 691 s each on 32 vCPUs (AMD EPYC 9755).", "single points in HSE06, in our DFT code (129 atoms): 70 s on one H100."]}